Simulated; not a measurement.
{"title": "Br dissolved in NiSi, between its sites and at its vacancies", "series": ["Br in silicides, at vacancies", "Br in silicides, between the sites", "Light impurities in NiSi, at Ni vacancies", "Light impurities in NiSi, at Si vacancies", "Light impurities in NiSi, between the sites"], "method": "Plane-wave PAW DFT in VASP 6.6.1, in a neutral periodic cell of the ideal crystal, of fixed size, with no spin–orbit coupling. The supercells have no spin, though PBEsol tested the guest's main structures for a moment. The learned potentials PET-MAD-S 1.6 and PET-OMat-S 1.0 proposed structures and shaped the optimiser's steps, and give none of the values. r²SCAN relaxed them with quicker settings: a coarse 2×2×2 k-mesh, a smearing of 0.2 eV, a cutoff of 400 eV, and softer PAW datasets, some with fewer semicore shells. Those also gave the guest's force constants, by central differences with the host held still. Its final energies are single points at 500 eV, with the recommended or harder datasets, on a 5×5×5 mesh in the coarse mesh's density (Harris's energy), extrapolated from a smearing of 0.1 eV to none. For those each structure was given any symmetry that it had within 0.1 Å, and stretched to those datasets' lattice, which was relaxed at 800 eV. r²SCAN+rVV10, PBEsol and RPBE gave single points at those structures on the coarse mesh, stretched to each one's own lattice (for r²SCAN+rVV10 only to first order, by the pressure), and take r²SCAN's correction for the mesh and its force constants. Each relaxed its own gases and elements.", "search": "Each potential relaxed the guest from starts all over the crystal and within 2.8 Å of each vacancy, and shook the lowest forms. Forms with a neighbour of another element in the vacancy, and the guest at that neighbour's site, were also sought. r²SCAN screened the unlike low ones by single points, and relaxed the likeliest. A lower form can be missed, and the guest meets no other defect or guest. Twenty random cases were searched again, harder and from another seed but with the same potentials. They gave no lower interstitial, and one trap that was 0.04 eV lower. ", "definitions": "A solution energy is that of putting one guest atom in the crystal, in the lowest form found, and is positive where that costs energy. It's static unless it has the zero-point energies, of the guest and the gas alone. At a vacancy the guest may take the empty site or lie beside it, and the removed atom joins its own pure element (face-centred cubic Ni; diamond-cubic Si), so those energies are lower in a crystal that is poor in that element, and the sites are not for one equilibrium. A binding energy is that gained when an interstitial guest meets a vacancy that is already there. A solubility is the guests per host atom in equilibrium with 1 bar of each named gas, for an ideal gas and guests that don't meet. Above about −2 it only says how far the guest's activity must fall for the solution to be dilute, and any compound that the guest forms with the host would cap it. Values at a temperature count the guest's own harmonic vibrations and its equivalent places, but not the host's vibrations, expansion, melting or changes of phase, which can be worth a decade or two. A relaxation volume is the defect's swelling of the crystal at a fixed shape: the rise in the cell's pressure times its volume, over the bulk modulus for an even scaling of the perfect crystal. A free crystal's can differ much where the crystal is anisotropic or its atoms shift under pressure, and a small one even in sign. The strain energy is roughly what the even swelling would release, and hasn't been taken off.", "known_errors": "We found no sound measurement for this sort of guest and host, so these values are unchecked. In tests, a still finer mesh moved solution and binding energies by up to 0.07 eV (6%) in eight cases, harder datasets at 600 eV by up to 0.04 eV (1%) in six, and a self-consistent density moved five solution energies by up to 0.03 eV (1%). Seventeen metals' vacancies were within 3% of a second program's. The fine mesh's own correction can be 0.6 eV (20 to 60%), so the other methods, which borrow it, aren't wholly independent. The cell's size wasn't tested. Relaxation volumes come from the coarse mesh, and were up to 12% off for five interstitials, and probably about 20% for copper's vacancy, though one doubtful test gave 50%.", "doubts": ["Some of these results are doubtful; see the notes after them."], "host": {"name": "NiSi", "structure": "MnP type", "space_group": "Pnma (62)", "r²SCAN lattice constants, Å": [5.109, 3.343, 5.572], "r²SCAN bulk modulus, under a uniform stretch with no relaxation, GPa": 191, "supercell": "96 sites, about 11 Å or more from their images", "formation energy, eV per atom": {"r²SCAN": -0.48, "r²SCAN+rVV10": -0.49, "PBEsol": -0.59, "RPBE": -0.47}, "r²SCAN mean Bader charges, e": {"Ni": -0.55, "Si": 0.55}}, "forms": {"as an interstitial": {"solution energy, eV": {"from Br₂ gas": {"static": {"r²SCAN": 5.49, "r²SCAN+rVV10": 5.37, "PBEsol": 5.14, "RPBE": 5.27}, "with zero-point energies": {"r²SCAN": 5.51, "r²SCAN+rVV10": 5.39, "PBEsol": 5.15, "RPBE": 5.29}}, "from HBr, leaving H₂": {"static": {"r²SCAN": 6.03, "r²SCAN+rVV10": 5.9, "PBEsol": 5.67, "RPBE": 5.75}, "with zero-point energies": {"r²SCAN": 6.03, "r²SCAN+rVV10": 5.9, "PBEsol": 5.67, "RPBE": 5.75}}}, "agreement": "r²SCAN, r²SCAN+rVV10, PBEsol and RPBE put the static solution energy from Br₂ gas from 5.14 to 5.49 eV, a spread of 6% of r²SCAN's value.", "log₁₀ of the solubility in this form": {"under Br₂": {"100 °C": {"r²SCAN": -79.3, "r²SCAN+rVV10": -77.7, "PBEsol": -74.6, "RPBE": -76.4}, "400 °C": {"r²SCAN": -46.1, "r²SCAN+rVV10": -45.2, "PBEsol": -43.5, "RPBE": -44.5}, "800 °C": {"r²SCAN": -30.6, "r²SCAN+rVV10": -30.1, "PBEsol": -29.0, "RPBE": -29.6}}, "under HBr and H₂": {"100 °C": {"r²SCAN": -87.0, "r²SCAN+rVV10": -85.3, "PBEsol": -82.1, "RPBE": -83.2}, "400 °C": {"r²SCAN": -50.6, "r²SCAN+rVV10": -49.6, "PBEsol": -47.8, "RPBE": -48.5}, "800 °C": {"r²SCAN": -33.6, "r²SCAN+rVV10": -33.0, "PBEsol": -31.9, "RPBE": -32.3}}}, "r²SCAN's lowest form": {"form": "The guest is on a site of Si, 0.12 Å from its centre. An atom of Si (2.7 Å from the guest) stands on a site of Ni. An atom of Ni (2.9 Å from the guest) lies off the sites, or shares one.", "guest's nearest atoms' distances, Å": {"Ni": [2.41, 2.49, 2.49, 2.5, 2.5, 2.9], "Si": [2.7, 2.82, 2.82]}, "guest's Bader charge, e": -0.39, "guest's Bader volume, Å³": 17.3, "quanta of the guest's vibrations, meV": [17, 18, 21], "relaxation volume, Å³": 27.7, "strain energy of the fixed cell, eV": 0.4, "atoms around the guest (x y z from it, Å)": "Ni -1.02 0.00 -2.19; Ni -1.14 1.74 1.37; Ni -1.14 -1.74 1.37; Ni 1.49 1.87 0.75; Ni 1.49 -1.87 0.75; Si 1.77 0.00 -2.04; Si -2.02 1.73 -0.94; Si -2.02 -1.73 -0.94; Ni 2.90 0.00 -0.09; Si 2.40 0.00 2.05; Si -2.68 0.00 1.93; Si -0.16 -3.35 0.04; Si -0.16 3.35 0.04; Si 0.59 1.71 2.89; Si 0.59 -1.71 2.89; Si 0.63 1.83 -2.84; Si 0.63 -1.83 -2.84"}}, "at the Ni vacancy": {"lone vacancy's formation energy, eV": {"r²SCAN": 2.09, "r²SCAN+rVV10": 2.12, "PBEsol": 2.08, "RPBE": 1.93}, "solution energy, with the making of the vacancy, eV": {"from Br₂ gas": {"static": {"r²SCAN": 5.55, "r²SCAN+rVV10": 5.41, "PBEsol": 5.21, "RPBE": 5.44}, "with zero-point energies": {"r²SCAN": 5.57, "r²SCAN+rVV10": 5.43, "PBEsol": 5.23, "RPBE": 5.46}}, "from HBr, leaving H₂": {"static": {"r²SCAN": 6.09, "r²SCAN+rVV10": 5.94, "PBEsol": 5.74, "RPBE": 5.92}, "with zero-point energies": {"r²SCAN": 6.1, "r²SCAN+rVV10": 5.95, "PBEsol": 5.74, "RPBE": 5.92}}}, "binding energy, eV": {"static": {"r²SCAN": 2.03, "r²SCAN+rVV10": 2.08, "PBEsol": 2.01, "RPBE": 1.76}, "with zero-point energies": {"r²SCAN": 2.02, "r²SCAN+rVV10": 2.08, "PBEsol": 2.01, "RPBE": 1.76}}, "agreement": "r²SCAN, r²SCAN+rVV10, PBEsol and RPBE put the static binding energy from 1.76 to 2.08 eV, a spread of 16% of r²SCAN's value.", "log₁₀ of the vacancies per host atom that would trap half of the guests": {"100 °C": {"r²SCAN": -27.8, "r²SCAN+rVV10": -28.5, "PBEsol": -27.6, "RPBE": -24.2}, "400 °C": {"r²SCAN": -15.6, "r²SCAN+rVV10": -16.0, "PBEsol": -15.5, "RPBE": -13.6}, "800 °C": {"r²SCAN": -10.0, "r²SCAN+rVV10": -10.2, "PBEsol": -9.9, "RPBE": -8.7}}, "in r²SCAN": {"form": "The guest is on a site of Si, 0.21 Å from its centre. An atom of Si (2.8 Å from the guest) stands on a site of Ni.", "guest's nearest atoms' distances, Å": {"Ni": [2.32, 2.39, 2.44, 2.5, 2.52], "Si": [2.76, 2.88, 2.98]}, "guest's Bader charge, e": -0.41, "guest's Bader volume, Å³": 17.4, "quanta of the guest's vibrations, meV": [18, 21, 24], "relaxation volume, Å³": 16.2, "strain energy of the fixed cell, eV": 0.14, "atoms around the guest (x y z from it, Å)": "Ni 1.56 -0.02 -1.72; Ni 1.45 -1.77 0.69; Ni 1.46 1.81 0.72; Ni -1.12 0.00 -2.23; Ni -1.23 -1.74 1.34; Si -1.33 1.92 1.48; Si -2.10 -1.73 -0.94; Si -2.16 1.74 -1.10; Si 2.38 0.00 1.91; Si -0.21 -3.34 0.02; Si 0.55 1.69 -2.85; Si 0.50 -1.70 2.85; Si 0.54 -1.69 -2.87; Si -0.20 3.38 -0.04; Si -2.82 -0.08 1.93; Si 0.59 1.72 2.91"}}, "at the Si vacancy": {"lone vacancy's formation energy, eV": {"r²SCAN": 1.69, "r²SCAN+rVV10": 1.82, "PBEsol": 2.12, "RPBE": 1.55}, "solution energy, with the making of the vacancy, eV": {"from Br₂ gas": {"static": {"r²SCAN": 3.18, "r²SCAN+rVV10": 3.06, "PBEsol": 3.07, "RPBE": 3.31}, "with zero-point energies": {"r²SCAN": 3.2, "r²SCAN+rVV10": 3.08, "PBEsol": 3.1, "RPBE": 3.33}}, "from HBr, leaving H₂": {"static": {"r²SCAN": 3.72, "r²SCAN+rVV10": 3.59, "PBEsol": 3.6, "RPBE": 3.79}, "with zero-point energies": {"r²SCAN": 3.73, "r²SCAN+rVV10": 3.59, "PBEsol": 3.61, "RPBE": 3.8}}}, "binding energy, eV": {"static": {"r²SCAN": 3.99, "r²SCAN+rVV10": 4.13, "PBEsol": 4.18, "RPBE": 3.5}, "with zero-point energies": {"r²SCAN": 3.99, "r²SCAN+rVV10": 4.13, "PBEsol": 4.18, "RPBE": 3.5}}, "agreement": "r²SCAN, r²SCAN+rVV10, PBEsol and RPBE put the static binding energy from 3.50 to 4.18 eV, a spread of 17% of r²SCAN's value.", "log₁₀ of the vacancies per host atom that would trap half of the guests": {"100 °C": {"r²SCAN": -54.0, "r²SCAN+rVV10": -55.9, "PBEsol": -56.6, "RPBE": -47.5}, "400 °C": {"r²SCAN": -30.0, "r²SCAN+rVV10": -31.1, "PBEsol": -31.4, "RPBE": -26.4}, "800 °C": {"r²SCAN": -18.9, "r²SCAN+rVV10": -19.5, "PBEsol": -19.7, "RPBE": -16.6}}, "in r²SCAN": {"form": "The guest is on a site of Si, 0.16 Å from its centre.", "guest's nearest atoms' distances, Å": {"Ni": [2.32, 2.42, 2.42, 2.48, 2.51, 2.51], "Si": [2.87, 2.87]}, "guest's Bader charge, e": -0.37, "guest's Bader volume, Å³": 16.9, "quanta of the guest's vibrations, meV": [19, 21, 23], "relaxation volume, Å³": 10.3, "strain energy of the fixed cell, eV": 0.06, "atoms around the guest (x y z from it, Å)": "Ni -1.59 0.00 1.69; Ni -1.49 -1.78 -0.66; Ni -1.49 1.78 -0.66; Ni 1.09 0.00 2.23; Ni 1.18 -1.76 -1.33; Ni 1.18 1.76 -1.33; Si 2.08 -1.73 0.97; Si 2.08 1.73 0.97; Si -2.42 0.00 -1.90; Si 2.73 0.00 -1.90; Si -0.55 -1.70 -2.83; Si -0.55 1.70 -2.83; Si 0.17 -3.35 -0.01; Si 0.17 3.35 -0.01; Si -0.58 -1.69 2.86; Si -0.58 1.69 2.86"}}}, "notes_on_the_results": {"doubts": ["The fixed cell holds 0.40 eV of strain with the lowest interstitial, and in a larger one its energy would probably be lower by half of that or more."]}, "run_times": ["a perfect crystal, relaxed in r²SCAN in VASP, 4 runs (1 to 8 atoms): 64 to 976 s each on 32 vCPUs (AMD EPYC, Intel Xeon).", "a perfect crystal, relaxed in PBEsol in VASP, 3 runs (1 to 8 atoms): 35 to 882 s each on 32 vCPUs (AMD EPYC, Intel Xeon).", "a perfect crystal, relaxed in RPBE in VASP, 3 runs (1 to 8 atoms): 33 to 1,000 s each on 32 vCPUs (AMD EPYC, Intel Xeon).", "a perfect crystal, relaxed in r²SCAN+rVV10 in VASP, 3 runs (1 to 8 atoms): 77 to 1,468 s each on 32 vCPUs (AMD EPYC, Intel Xeon).", "a reference gas, relaxed in r²SCAN in VASP, with its vibrations, 3 runs (2 atoms): 171 to 225 s each on 16 vCPUs (AMD EPYC).", "a reference gas, relaxed in PBEsol in VASP, with its vibrations, 3 runs (2 atoms): 78 to 195 s each on 16 vCPUs (AMD EPYC).", "a reference gas, relaxed in RPBE in VASP, with its vibrations, 3 runs (2 atoms): 80 to 177 s each on 16 vCPUs (AMD EPYC).", "a reference gas, relaxed in r²SCAN+rVV10 in VASP, with its vibrations, 3 runs (2 atoms): 389 to 766 s each on 16 vCPUs (AMD EPYC).", "single points in r²SCAN and r²SCAN+rVV10 in VASP, with Bader charges by critic2, and r²SCAN's levels on the fine mesh, 12 runs (95 to 97 atoms): 2,562 to 6,917 s each on 32 vCPUs (AMD EPYC, Intel Xeon).", "a PBEsol single point in VASP, on the coarse mesh, 12 runs (95 to 97 atoms): 375 to 661 s each on 16 vCPUs (AMD EPYC, Intel Xeon).", "a RPBE single point in VASP, on the coarse mesh, 12 runs (95 to 97 atoms): 521 to 792 s each on 16 vCPUs (AMD EPYC, Intel Xeon).", "a search for forms and paths with the learned potential PET-MAD-S 1.6, which only proposes structures (97 atoms): 1,480 s on 8 vCPUs (AMD EPYC).", "a search for forms and paths with the learned potential PET-OMat-S 1.0, which only proposes structures (97 atoms): 1,240 s on 8 vCPUs (Intel Xeon).", "the choice of the next runs, with any further paths from the learned potential PET-MAD-S 1.6, 28 runs: 3 to 247 s each on 4 vCPUs (AMD EPYC, Intel Xeon).", "a r²SCAN single point in VASP, to screen a proposed structure, 173 runs (95 to 97 atoms): 423 to 1,600 s each on 16 vCPUs (AMD EPYC, Intel Xeon).", "a r²SCAN relaxation in VASP, with the guest's force constants, 18 runs (96 to 97 atoms): 1,286 to 3,859 s each on 32 vCPUs (AMD EPYC, Intel Xeon).", "a r²SCAN search for a saddle in VASP, with the guest's force constants and a descent to its ends, 14 runs (97 atoms): 3,434 to 8,223 s each on 32 vCPUs (AMD EPYC, Intel Xeon).", "a r²SCAN search for a saddle in VASP, from an elastic band, with the guest's force constants and a descent to its ends (97 atoms): 19,907 s on 32 vCPUs (AMD EPYC).", "PBEsol single points in VASP, with and without spin, 4 runs (96 to 97 atoms): 964 to 1,589 s each on 16 vCPUs (AMD EPYC, Intel Xeon).", "a search for single sites' forms with the learned potential PET-MAD-S 1.6, which only proposes structures, 2 runs (95 atoms): 472 to 602 s each on 4 vCPUs (AMD EPYC).", "a search for single sites' forms with the learned potential PET-OMat-S 1.0, which only proposes structures, 2 runs (95 atoms): 325 to 388 s each on 4 vCPUs (AMD EPYC).", "a r²SCAN relaxation in VASP, 2 runs (95 atoms): 648 to 865 s each on 32 vCPUs (AMD EPYC).", "a search for the guest's forms at a vacancy with the learned potential PET-MAD-S 1.6, which only proposes structures, 4 runs (96 atoms): 239 to 873 s each on 8 vCPUs (AMD EPYC).", "a search for the guest's forms at a vacancy with the learned potential PET-OMat-S 1.0, which only proposes structures, 2 runs (96 atoms): 86 to 140 s each on 8 vCPUs (AMD EPYC)."]}